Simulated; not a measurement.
{"series": "Thermal ALD from Ir(EtCp)(chd) and O2 and then H2", "what_changes": "the film or its face", "about": "These values are gathered from the members' own records, and the series may have further members that aren't given here. A pair of members is compared in the methods that have both. The methods disagree on it if two put it in opposite orders, each by more than any stated margin, and it's otherwise too close to tell if one is within that margin. Signs are counted likewise. A percentage is null where the mean size is within the margin. Agreement between methods doesn't show that they're right.", "quantities": [{"quantity": "the lowest temperature at which the film grows, limited or not, in K", "methods_and_checks": ["Our own mean-field simulations of thermal ALD on one face of the film, every 25 °C from 50 to 650 °C, with rate constants from plane-wave DFT: rev-vdW-DF2's structures and vibrations, and each functional's single points. Doses are 10 Pa of the precursor for 2 s and 100 Pa of each co-reactant for 10 s. optB88-vdW is close kin to rev-vdW-DF2, and RPBE has no dispersion, which can give a molecule a false barrier to landing. The model has only the film's own surface and buries free carbon only where a quantity says so, so it can miss the decomposition that ends a real window. It assumes that by-products never return, so that an uphill cycle can run, that a dose of Si or B limits itself, and that just one layer of a compound film can react in a cycle, and mixes freely. It also assumes that H and a co-reactant's own species don't crowd the precursor's, though in DFT's layers they do. Many windows rest on that, so a note gives rev-vdW-DF2's value with shared crowding where it differs. Each cycle has its own list of steps, whose choice can change a carbon-bearing precursor's growth hundreds of times, and decide whether there is any. A full layer can jam, since a step's products need their whole size in it, which can give a false lack of growth. Growth can be very sensitive to those sizes: making one residue 7% smaller cut one cycle's a hundredfold, and giving fragments that differ only in H their own sizes, in place of one, moved some onsets by over 200 K, in several functionals alike. Growth counts as the film's where it's near its composition, the precursor doesn't go on depositing with its residues, and no one foreign solid stays favoured, with over one atom a nm² of its foreign elements on the face, through all the doses (in unlimited growth, the precursor's) of the last cycle, or of most of the last ones where they swing. One usually is after some dose, so a real film may be impure. Growth doesn't count as self-limited where a longer dose of the precursor, or of a co-reactant with Al or Zn, was found to raise the deposit steeply, to several layers. All four functionals put every checked deposition from a halide, a carbonyl or RuO4 too far uphill, by about half of its enthalpy's mean size, so a lack of growth, or etching, may be false even where they agree. This model missed our pass mark against published processes (70% of each outcome right, and temperatures within 50 K, better than guessing their median and 75% in order). So did an earlier version, whose cases guided its changes. It ran at its own doses, on flat faces, and is fitted to no case, but wasn't built blind to any. Growth counted, self-limited or not, at any temperature that the paper tried, unless one foreign solid stayed favoured. The figures are rev-vdW-DF2's. Its new cases are too few for a pass. Of 6 processes that grew the metal, it grew it in 3, but all of those are just old cases with one more dose. In 6 that grew an oxide or a nitride, it grew no metal, but nothing else either. For 7 precursors, its temperatures of decomposition were a mean 219 K from the published ones (42% of the absolute temperature; +162 K with its sign), or 120 K (23%; +40 K) if their carbon can become graphite, against 85 K for guessing their median. Many of the published ones are only upper bounds, and one is disputed. On the old cases, which are no test of the changes, it grew the metal in 19 of the 24 that did (RPBE in 4, and rev-vdW-DF2 in 2 if every adsorbate crowds every other), and wrongly in 3 of the 11 that didn't. It was off by 78 K (16%; +58 K) in 18 lowest reported temperatures of growth, against 47 K for guessing, and by 267 K (50%; +255 K) in 8 of decomposition, or 126 K (24%; +37 K) with graphite, against 86 K. Temperatures outside 50 to 650 °C count as those ends, and without graphite 9 of the 15 precursors didn't decompose below 650 °C. Most of the processes that grew the metal burn the ligands of Ru, Rh or Ir, and none confirms the model's growth from a chloride, or of a silicide or an aluminide. The model also missed our pass mark on published processes for Co, Cu, Ni, Pt, W and four nitrides, with no silicide or aluminide among them. They were listed beforehand, but the model was then changed after runs on closely related cycles, and a few weren't calculated. In rev-vdW-DF2 it grew the metal in 13 of 15 that did (7 if every adsorbate crowds every other, and 4 in RPBE), though two of those were only a Cu precursor's own decomposition. The count stayed at 13 until more of nitrogen's steps were added, which made it 14, but that came after these results had been seen, so the gain is no test. It grew the metal in just 2 of 12 more that had been set aside as poorer tests. It grew a conducting nitride in 2 of 10 that did, and only from 450 °C. Of 28 that gave an oxide, another nitride or nothing, it wrongly grew the conductor in 11 (4 with that crowding), and nothing in 14. With O₂ or O₃ as the only co-reactant, all 12 processes of Co, Cu, Ni and W really gave oxides, but it gave the metal in 7. It was off by a mean 122 K (23% of the absolute temperature; +89 K with its sign) in 11 lowest reported temperatures of growth, most of all on the nitrides, against 79 K for guessing their median. In 11 temperatures of decomposition, many only bounds and none on Cu or Ni, it was off by 264 K (51%; +264 K), or 135 K (26%; +84 K) with graphite, against 66 K. Those figures count as 650 °C the 2 that didn't grow below that, and the 7 that didn't decompose (1 with graphite)."], "members": [{"member": "Ir(100)", "note": "None up to 923 K in RPBE. Perhaps lower in rev-vdW-DF2 and optB88-vdW. At 200 °C rev-vdW-DF2 favours solid C after Ir(EtCp)(chd), by 0.35 eV an atom; and IrO2 after O2, by 0.51 eV an atom. The model keeps such atoms on top, for another dose to remove, so a real film may be less pure, or that solid. The precursor's carbon has no sink in the model's main runs, so any that stays shuts the face, and limits the growth by assumption. A lack of deposition by the precursor alone, or a window's upper end, is therefore no sign that it's stable. In the other limit, if its carbon can also become graphite with no barrier, which may be too easy, the precursor alone first goes on depositing at 300 °C in rev-vdW-DF2. Only bare C atoms and chains become graphite, so any other fragments can jam the face, and delay that by over 100 K. IrO2 or IrO3 leaves as fast as its vapour pressure in the model allows at 325 to 650 °C in rev-vdW-DF2; 500 to 650 °C in r²SCAN+rVV10; 350 to 650 °C in optB88-vdW. That rate is an upper bound, and the pressure can be several powers of ten off, so any etching, onset or end of growth there is unsure. At 200 °C in r²SCAN+rVV10 the cycles don't settle, but swing, and their mean is given. Such swings need the model's uniform layer, and may not be real. Up to 400 °C the film is etched as IrO3 in only some functionals (375 to 400 °C in rev-vdW-DF2; 400 °C in optB88-vdW; 50 to 400 °C in RPBE), so that may be their error. At 50 °C that gas's vapour pressure is about 1e-21 Pa in rev-vdW-DF2, 1e-30 Pa in r²SCAN+rVV10, 1e-22 Pa in optB88-vdW and 1e2 Pa in RPBE.", "rev-vdW-DF2": 323.0, "r²SCAN+rVV10": 448.0, "optB88-vdW": 323.0}, {"member": "Ir(111)", "note": "None up to 923 K in RPBE. With shared crowding, none. The cycles already deposit from 523 K in rev-vdW-DF2 (solid C) and 498 K in optB88-vdW (solid C), and only the favouring of that solid keeps this from counting. How much of it would form wasn't calculated. At 325 °C rev-vdW-DF2 favours solid C after Ir(EtCp)(chd), by 0.67 eV an atom; and IrO2 after O2, by 0.40 eV an atom. The model keeps such atoms on top, for another dose to remove, so a real film may be less pure, or that solid. The precursor's carbon has no sink in the model's main runs, so any that stays shuts the face, and limits the growth by assumption. A lack of deposition by the precursor alone, or a window's upper end, is therefore no sign that it's stable. In the other limit, if its carbon can also become graphite with no barrier, which may be too easy, the precursor alone first goes on depositing at 350 °C in rev-vdW-DF2. Only bare C atoms and chains become graphite, so any other fragments can jam the face, and delay that by over 100 K. IrO2 or IrO3 leaves as fast as its vapour pressure in the model allows at 325 to 650 °C in rev-vdW-DF2; 500 to 650 °C in r²SCAN+rVV10; 325 to 650 °C in optB88-vdW. That rate is an upper bound, and the pressure can be several powers of ten off, so any etching, onset or end of growth there is unsure. Up to 400 °C the film is etched as IrO3 in only some functionals (375 to 400 °C in rev-vdW-DF2; 400 °C in optB88-vdW; 50 to 400 °C in RPBE), so that may be their error. At 50 °C that gas's vapour pressure is about 1e-21 Pa in rev-vdW-DF2, 1e-30 Pa in r²SCAN+rVV10, 1e-22 Pa in optB88-vdW and 1e2 Pa in RPBE.", "rev-vdW-DF2": 548.0, "r²SCAN+rVV10": 498.0, "optB88-vdW": 573.0}, {"member": "Ir(211)", "note": "Perhaps lower in r²SCAN+rVV10. With shared crowding, 498 K. The cycles already deposit from 323 K in rev-vdW-DF2 (solid C) and 323 K in optB88-vdW (solid C), and only the favouring of that solid keeps this from counting. How much of it would form wasn't calculated. At 275 °C rev-vdW-DF2 favours solid C after Ir(EtCp)(chd), by 0.83 eV an atom; and IrO2 after O2, by 0.44 eV an atom. The model keeps such atoms on top, for another dose to remove, so a real film may be less pure, or that solid. At 575 °C in r²SCAN+rVV10; 150 °C in optB88-vdW the deposit rises in step with the precursor's dose, though the precursor alone deposits almost nothing. That run has only the shared steps, and may crowd the precursor's own O, N or Si differently, so either result may be false. In the model all sites are alike, and each fragment and top has the best place that was found, so on this face every site can act as the step's edge, and the terraces have no paths of their own. As the precursor lands, a ligand already lets go of much of its hold on the metal, so its binding includes that, and its first barriers aren't those of the whole molecule. Whether a search finds such a form is partly chance, and can make similar precursors' binding differ by over 2 eV. The precursor's carbon has no sink in the model's main runs, so any that stays shuts the face, and limits the growth by assumption. A lack of deposition by the precursor alone, or a window's upper end, is therefore no sign that it's stable. In the other limit, if its carbon can also become graphite with no barrier, which may be too easy, the precursor alone first goes on depositing at 50 °C in rev-vdW-DF2. Only bare C atoms and chains become graphite, so any other fragments can jam the face, and delay that by over 100 K. IrO2 or IrO3 leaves as fast as its vapour pressure in the model allows at 325 to 650 °C in rev-vdW-DF2; 500 to 650 °C in r²SCAN+rVV10; 325 to 650 °C in optB88-vdW. That rate is an upper bound, and the pressure can be several powers of ten off, so any etching, onset or end of growth there is unsure. Growth counts as self-limited at 75 and 175 to 375 °C in rev-vdW-DF2; 175 to 400 °C in optB88-vdW, though it's unlimited at a lower temperature. Only thresholds tell the two apart, so it may still rise in step with the dose. Up to 400 °C the film is etched as IrO3 in only some functionals (400 °C in rev-vdW-DF2; 225 to 400 °C in RPBE), so that may be their error. At 225 °C that gas's vapour pressure is about 1e-9 Pa in rev-vdW-DF2, 1e-16 Pa in r²SCAN+rVV10, 1e-10 Pa in optB88-vdW and 1e5 Pa in RPBE.", "rev-vdW-DF2": 448.0, "r²SCAN+rVV10": 323.0, "optB88-vdW": 423.0, "RPBE": 348.0}], "agreement": {"margin": 25.0, "all methods but RPBE": {"on_each_member's_sign": {"agree": 3, "disagree": 0}, "on_each_pair's_order": {"agree": 2, "disagree": 1}}, "all methods": {"on_each_member's_sign": {"agree": 3, "disagree": 0}, "on_each_pair's_order": {"agree": 2, "disagree": 1}}, "r²SCAN+rVV10 against rev-vdW-DF2": {"on_each_member's_sign": {"agree": 3, "disagree": 0}, "on_each_pair's_order": {"agree": 2, "disagree": 1}, "mean_difference": -16.7, "mean_absolute_difference_as_percent_of_the_mean_size": 22.7, "mean_absolute_difference_in_changes_between_members_as_percent_of_their_mean_size": 111.1}, "optB88-vdW against rev-vdW-DF2": {"on_each_member's_sign": {"agree": 3, "disagree": 0}, "on_each_pair's_order": {"agree": 3, "disagree": 0}, "mean_difference": 0.0, "mean_absolute_difference_as_percent_of_the_mean_size": 3.8, "mean_absolute_difference_in_changes_between_members_as_percent_of_their_mean_size": 22.2}}}, {"quantity": "the lowest temperature at which one dose of the precursor by itself leaves a C atom a nm² in broken ligands, in K", "methods_and_checks": ["Our own mean-field simulations of thermal ALD on one face of the film, every 25 °C from 50 to 650 °C, with rate constants from plane-wave DFT: rev-vdW-DF2's structures and vibrations, and each functional's single points. Doses are 10 Pa of the precursor for 2 s and 100 Pa of each co-reactant for 10 s. optB88-vdW is close kin to rev-vdW-DF2, and RPBE has no dispersion, which can give a molecule a false barrier to landing. The model has only the film's own surface and buries free carbon only where a quantity says so, so it can miss the decomposition that ends a real window. It assumes that by-products never return, so that an uphill cycle can run, that a dose of Si or B limits itself, and that just one layer of a compound film can react in a cycle, and mixes freely. It also assumes that H and a co-reactant's own species don't crowd the precursor's, though in DFT's layers they do. Many windows rest on that, so a note gives rev-vdW-DF2's value with shared crowding where it differs. Each cycle has its own list of steps, whose choice can change a carbon-bearing precursor's growth hundreds of times, and decide whether there is any. A full layer can jam, since a step's products need their whole size in it, which can give a false lack of growth. Growth can be very sensitive to those sizes: making one residue 7% smaller cut one cycle's a hundredfold, and giving fragments that differ only in H their own sizes, in place of one, moved some onsets by over 200 K, in several functionals alike. Growth counts as the film's where it's near its composition, the precursor doesn't go on depositing with its residues, and no one foreign solid stays favoured, with over one atom a nm² of its foreign elements on the face, through all the doses (in unlimited growth, the precursor's) of the last cycle, or of most of the last ones where they swing. One usually is after some dose, so a real film may be impure. Growth doesn't count as self-limited where a longer dose of the precursor, or of a co-reactant with Al or Zn, was found to raise the deposit steeply, to several layers. All four functionals put every checked deposition from a halide, a carbonyl or RuO4 too far uphill, by about half of its enthalpy's mean size, so a lack of growth, or etching, may be false even where they agree. This model missed our pass mark against published processes (70% of each outcome right, and temperatures within 50 K, better than guessing their median and 75% in order). So did an earlier version, whose cases guided its changes. It ran at its own doses, on flat faces, and is fitted to no case, but wasn't built blind to any. Growth counted, self-limited or not, at any temperature that the paper tried, unless one foreign solid stayed favoured. The figures are rev-vdW-DF2's. Its new cases are too few for a pass. Of 6 processes that grew the metal, it grew it in 3, but all of those are just old cases with one more dose. In 6 that grew an oxide or a nitride, it grew no metal, but nothing else either. For 7 precursors, its temperatures of decomposition were a mean 219 K from the published ones (42% of the absolute temperature; +162 K with its sign), or 120 K (23%; +40 K) if their carbon can become graphite, against 85 K for guessing their median. Many of the published ones are only upper bounds, and one is disputed. On the old cases, which are no test of the changes, it grew the metal in 19 of the 24 that did (RPBE in 4, and rev-vdW-DF2 in 2 if every adsorbate crowds every other), and wrongly in 3 of the 11 that didn't. It was off by 78 K (16%; +58 K) in 18 lowest reported temperatures of growth, against 47 K for guessing, and by 267 K (50%; +255 K) in 8 of decomposition, or 126 K (24%; +37 K) with graphite, against 86 K. Temperatures outside 50 to 650 °C count as those ends, and without graphite 9 of the 15 precursors didn't decompose below 650 °C. Most of the processes that grew the metal burn the ligands of Ru, Rh or Ir, and none confirms the model's growth from a chloride, or of a silicide or an aluminide. The model also missed our pass mark on published processes for Co, Cu, Ni, Pt, W and four nitrides, with no silicide or aluminide among them. They were listed beforehand, but the model was then changed after runs on closely related cycles, and a few weren't calculated. In rev-vdW-DF2 it grew the metal in 13 of 15 that did (7 if every adsorbate crowds every other, and 4 in RPBE), though two of those were only a Cu precursor's own decomposition. The count stayed at 13 until more of nitrogen's steps were added, which made it 14, but that came after these results had been seen, so the gain is no test. It grew the metal in just 2 of 12 more that had been set aside as poorer tests. It grew a conducting nitride in 2 of 10 that did, and only from 450 °C. Of 28 that gave an oxide, another nitride or nothing, it wrongly grew the conductor in 11 (4 with that crowding), and nothing in 14. With O₂ or O₃ as the only co-reactant, all 12 processes of Co, Cu, Ni and W really gave oxides, but it gave the metal in 7. It was off by a mean 122 K (23% of the absolute temperature; +89 K with its sign) in 11 lowest reported temperatures of growth, most of all on the nitrides, against 79 K for guessing their median. In 11 temperatures of decomposition, many only bounds and none on Cu or Ni, it was off by 264 K (51%; +264 K), or 135 K (26%; +84 K) with graphite, against 66 K. Those figures count as 650 °C the 2 that didn't grow below that, and the 7 that didn't decompose (1 with graphite)."], "members": [{"member": "Ir(100)", "note": "None up to 923 K in RPBE. Perhaps lower in rev-vdW-DF2, r²SCAN+rVV10 and optB88-vdW. The precursor's carbon has no sink in the model's main runs, so any that stays shuts the face, and limits the growth by assumption. A lack of deposition by the precursor alone, or a window's upper end, is therefore no sign that it's stable. In the other limit, if its carbon can also become graphite with no barrier, which may be too easy, the precursor alone first goes on depositing at 300 °C in rev-vdW-DF2. Only bare C atoms and chains become graphite, so any other fragments can jam the face, and delay that by over 100 K.", "rev-vdW-DF2": 323.0, "r²SCAN+rVV10": 323.0, "optB88-vdW": 323.0}, {"member": "Ir(111)", "note": "None up to 923 K in RPBE. Perhaps lower in rev-vdW-DF2, r²SCAN+rVV10 and optB88-vdW. The precursor's carbon has no sink in the model's main runs, so any that stays shuts the face, and limits the growth by assumption. A lack of deposition by the precursor alone, or a window's upper end, is therefore no sign that it's stable. In the other limit, if its carbon can also become graphite with no barrier, which may be too easy, the precursor alone first goes on depositing at 350 °C in rev-vdW-DF2. Only bare C atoms and chains become graphite, so any other fragments can jam the face, and delay that by over 100 K.", "rev-vdW-DF2": 323.0, "r²SCAN+rVV10": 323.0, "optB88-vdW": 323.0}, {"member": "Ir(211)", "note": "Perhaps lower in rev-vdW-DF2, r²SCAN+rVV10, optB88-vdW and RPBE. At 575 °C in r²SCAN+rVV10; 150 °C in optB88-vdW the deposit rises in step with the precursor's dose, though the precursor alone deposits almost nothing. That run has only the shared steps, and may crowd the precursor's own O, N or Si differently, so either result may be false. In the model all sites are alike, and each fragment and top has the best place that was found, so on this face every site can act as the step's edge, and the terraces have no paths of their own. As the precursor lands, a ligand already lets go of much of its hold on the metal, so its binding includes that, and its first barriers aren't those of the whole molecule. Whether a search finds such a form is partly chance, and can make similar precursors' binding differ by over 2 eV. The precursor's carbon has no sink in the model's main runs, so any that stays shuts the face, and limits the growth by assumption. A lack of deposition by the precursor alone, or a window's upper end, is therefore no sign that it's stable. In the other limit, if its carbon can also become graphite with no barrier, which may be too easy, the precursor alone first goes on depositing at 50 °C in rev-vdW-DF2. Only bare C atoms and chains become graphite, so any other fragments can jam the face, and delay that by over 100 K.", "rev-vdW-DF2": 323.0, "r²SCAN+rVV10": 323.0, "optB88-vdW": 323.0, "RPBE": 323.0}], "agreement": {"margin": 25.0, "all methods but RPBE": {"on_each_member's_sign": {"agree": 3, "disagree": 0}, "on_each_pair's_order": {"agree": 0, "disagree": 0, "too_close_to_tell": 3}}, "all methods": {"on_each_member's_sign": {"agree": 3, "disagree": 0}, "on_each_pair's_order": {"agree": 0, "disagree": 0, "too_close_to_tell": 3}}, "r²SCAN+rVV10 against rev-vdW-DF2": {"on_each_member's_sign": {"agree": 3, "disagree": 0}, "on_each_pair's_order": {"agree": 0, "disagree": 0, "too_close_to_tell": 3}, "mean_difference": 0.0, "mean_absolute_difference_as_percent_of_the_mean_size": 0.0, "mean_absolute_difference_in_changes_between_members_as_percent_of_their_mean_size": null}, "optB88-vdW against rev-vdW-DF2": {"on_each_member's_sign": {"agree": 3, "disagree": 0}, "on_each_pair's_order": {"agree": 0, "disagree": 0, "too_close_to_tell": 3}, "mean_difference": 0.0, "mean_absolute_difference_as_percent_of_the_mean_size": 0.0, "mean_absolute_difference_in_changes_between_members_as_percent_of_their_mean_size": null}}}, {"quantity": "the lowest temperature at which the precursor by itself goes on depositing if its carbon can also become graphite with no barrier, in K", "methods_and_checks": ["Our own mean-field simulations of thermal ALD on one face of the film, every 25 °C from 50 to 650 °C, with rate constants from plane-wave DFT: rev-vdW-DF2's structures and vibrations, and each functional's single points. Doses are 10 Pa of the precursor for 2 s and 100 Pa of each co-reactant for 10 s. optB88-vdW is close kin to rev-vdW-DF2, and RPBE has no dispersion, which can give a molecule a false barrier to landing. The model has only the film's own surface and buries free carbon only where a quantity says so, so it can miss the decomposition that ends a real window. It assumes that by-products never return, so that an uphill cycle can run, that a dose of Si or B limits itself, and that just one layer of a compound film can react in a cycle, and mixes freely. It also assumes that H and a co-reactant's own species don't crowd the precursor's, though in DFT's layers they do. Many windows rest on that, so a note gives rev-vdW-DF2's value with shared crowding where it differs. Each cycle has its own list of steps, whose choice can change a carbon-bearing precursor's growth hundreds of times, and decide whether there is any. A full layer can jam, since a step's products need their whole size in it, which can give a false lack of growth. Growth can be very sensitive to those sizes: making one residue 7% smaller cut one cycle's a hundredfold, and giving fragments that differ only in H their own sizes, in place of one, moved some onsets by over 200 K, in several functionals alike. Growth counts as the film's where it's near its composition, the precursor doesn't go on depositing with its residues, and no one foreign solid stays favoured, with over one atom a nm² of its foreign elements on the face, through all the doses (in unlimited growth, the precursor's) of the last cycle, or of most of the last ones where they swing. One usually is after some dose, so a real film may be impure. Growth doesn't count as self-limited where a longer dose of the precursor, or of a co-reactant with Al or Zn, was found to raise the deposit steeply, to several layers. All four functionals put every checked deposition from a halide, a carbonyl or RuO4 too far uphill, by about half of its enthalpy's mean size, so a lack of growth, or etching, may be false even where they agree. This model missed our pass mark against published processes (70% of each outcome right, and temperatures within 50 K, better than guessing their median and 75% in order). So did an earlier version, whose cases guided its changes. It ran at its own doses, on flat faces, and is fitted to no case, but wasn't built blind to any. Growth counted, self-limited or not, at any temperature that the paper tried, unless one foreign solid stayed favoured. The figures are rev-vdW-DF2's. Its new cases are too few for a pass. Of 6 processes that grew the metal, it grew it in 3, but all of those are just old cases with one more dose. In 6 that grew an oxide or a nitride, it grew no metal, but nothing else either. For 7 precursors, its temperatures of decomposition were a mean 219 K from the published ones (42% of the absolute temperature; +162 K with its sign), or 120 K (23%; +40 K) if their carbon can become graphite, against 85 K for guessing their median. Many of the published ones are only upper bounds, and one is disputed. On the old cases, which are no test of the changes, it grew the metal in 19 of the 24 that did (RPBE in 4, and rev-vdW-DF2 in 2 if every adsorbate crowds every other), and wrongly in 3 of the 11 that didn't. It was off by 78 K (16%; +58 K) in 18 lowest reported temperatures of growth, against 47 K for guessing, and by 267 K (50%; +255 K) in 8 of decomposition, or 126 K (24%; +37 K) with graphite, against 86 K. Temperatures outside 50 to 650 °C count as those ends, and without graphite 9 of the 15 precursors didn't decompose below 650 °C. Most of the processes that grew the metal burn the ligands of Ru, Rh or Ir, and none confirms the model's growth from a chloride, or of a silicide or an aluminide. The model also missed our pass mark on published processes for Co, Cu, Ni, Pt, W and four nitrides, with no silicide or aluminide among them. They were listed beforehand, but the model was then changed after runs on closely related cycles, and a few weren't calculated. In rev-vdW-DF2 it grew the metal in 13 of 15 that did (7 if every adsorbate crowds every other, and 4 in RPBE), though two of those were only a Cu precursor's own decomposition. The count stayed at 13 until more of nitrogen's steps were added, which made it 14, but that came after these results had been seen, so the gain is no test. It grew the metal in just 2 of 12 more that had been set aside as poorer tests. It grew a conducting nitride in 2 of 10 that did, and only from 450 °C. Of 28 that gave an oxide, another nitride or nothing, it wrongly grew the conductor in 11 (4 with that crowding), and nothing in 14. With O₂ or O₃ as the only co-reactant, all 12 processes of Co, Cu, Ni and W really gave oxides, but it gave the metal in 7. It was off by a mean 122 K (23% of the absolute temperature; +89 K with its sign) in 11 lowest reported temperatures of growth, most of all on the nitrides, against 79 K for guessing their median. In 11 temperatures of decomposition, many only bounds and none on Cu or Ni, it was off by 264 K (51%; +264 K), or 135 K (26%; +84 K) with graphite, against 66 K. Those figures count as 650 °C the 2 that didn't grow below that, and the 7 that didn't decompose (1 with graphite)."], "members": [{"member": "Ir(100)", "note": "No temperature can be given in RPBE. The precursor's carbon has no sink in the model's main runs, so any that stays shuts the face, and limits the growth by assumption. A lack of deposition by the precursor alone, or a window's upper end, is therefore no sign that it's stable. In the other limit, if its carbon can also become graphite with no barrier, which may be too easy, the precursor alone first goes on depositing at 300 °C in rev-vdW-DF2. Only bare C atoms and chains become graphite, so any other fragments can jam the face, and delay that by over 100 K.", "rev-vdW-DF2": 573.0, "r²SCAN+rVV10": 623.0, "optB88-vdW": 573.0}, {"member": "Ir(111)", "note": "No temperature can be given in RPBE. The precursor's carbon has no sink in the model's main runs, so any that stays shuts the face, and limits the growth by assumption. A lack of deposition by the precursor alone, or a window's upper end, is therefore no sign that it's stable. In the other limit, if its carbon can also become graphite with no barrier, which may be too easy, the precursor alone first goes on depositing at 350 °C in rev-vdW-DF2. Only bare C atoms and chains become graphite, so any other fragments can jam the face, and delay that by over 100 K.", "rev-vdW-DF2": 623.0, "r²SCAN+rVV10": 673.0, "optB88-vdW": 623.0}, {"member": "Ir(211)", "note": "Perhaps lower in rev-vdW-DF2 and optB88-vdW. At 575 °C in r²SCAN+rVV10; 150 °C in optB88-vdW the deposit rises in step with the precursor's dose, though the precursor alone deposits almost nothing. That run has only the shared steps, and may crowd the precursor's own O, N or Si differently, so either result may be false. In the model all sites are alike, and each fragment and top has the best place that was found, so on this face every site can act as the step's edge, and the terraces have no paths of their own. As the precursor lands, a ligand already lets go of much of its hold on the metal, so its binding includes that, and its first barriers aren't those of the whole molecule. Whether a search finds such a form is partly chance, and can make similar precursors' binding differ by over 2 eV. The precursor's carbon has no sink in the model's main runs, so any that stays shuts the face, and limits the growth by assumption. A lack of deposition by the precursor alone, or a window's upper end, is therefore no sign that it's stable. In the other limit, if its carbon can also become graphite with no barrier, which may be too easy, the precursor alone first goes on depositing at 50 °C in rev-vdW-DF2. Only bare C atoms and chains become graphite, so any other fragments can jam the face, and delay that by over 100 K.", "rev-vdW-DF2": 323.0, "r²SCAN+rVV10": 748.0, "optB88-vdW": 323.0, "RPBE": 398.0}], "agreement": {"margin": 25.0, "all methods but RPBE": {"on_each_member's_sign": {"agree": 3, "disagree": 0}, "on_each_pair's_order": {"agree": 1, "disagree": 2}}, "all methods": {"on_each_member's_sign": {"agree": 3, "disagree": 0}, "on_each_pair's_order": {"agree": 1, "disagree": 2}}, "r²SCAN+rVV10 against rev-vdW-DF2": {"on_each_member's_sign": {"agree": 3, "disagree": 0}, "on_each_pair's_order": {"agree": 1, "disagree": 2}, "mean_difference": 175.0, "mean_absolute_difference_as_percent_of_the_mean_size": 34.6, "mean_absolute_difference_in_changes_between_members_as_percent_of_their_mean_size": 125.0}, "optB88-vdW against rev-vdW-DF2": {"on_each_member's_sign": {"agree": 3, "disagree": 0}, "on_each_pair's_order": {"agree": 3, "disagree": 0}, "mean_difference": 0.0, "mean_absolute_difference_as_percent_of_the_mean_size": 0.0, "mean_absolute_difference_in_changes_between_members_as_percent_of_their_mean_size": 0.0}}}, {"quantity": "the width of the film's window of self-limited growth up to 400 °C, in K (25 for each temperature in it)", "methods_and_checks": ["Our own mean-field simulations of thermal ALD on one face of the film, every 25 °C from 50 to 650 °C, with rate constants from plane-wave DFT: rev-vdW-DF2's structures and vibrations, and each functional's single points. Doses are 10 Pa of the precursor for 2 s and 100 Pa of each co-reactant for 10 s. optB88-vdW is close kin to rev-vdW-DF2, and RPBE has no dispersion, which can give a molecule a false barrier to landing. The model has only the film's own surface and buries free carbon only where a quantity says so, so it can miss the decomposition that ends a real window. It assumes that by-products never return, so that an uphill cycle can run, that a dose of Si or B limits itself, and that just one layer of a compound film can react in a cycle, and mixes freely. It also assumes that H and a co-reactant's own species don't crowd the precursor's, though in DFT's layers they do. Many windows rest on that, so a note gives rev-vdW-DF2's value with shared crowding where it differs. Each cycle has its own list of steps, whose choice can change a carbon-bearing precursor's growth hundreds of times, and decide whether there is any. A full layer can jam, since a step's products need their whole size in it, which can give a false lack of growth. Growth can be very sensitive to those sizes: making one residue 7% smaller cut one cycle's a hundredfold, and giving fragments that differ only in H their own sizes, in place of one, moved some onsets by over 200 K, in several functionals alike. Growth counts as the film's where it's near its composition, the precursor doesn't go on depositing with its residues, and no one foreign solid stays favoured, with over one atom a nm² of its foreign elements on the face, through all the doses (in unlimited growth, the precursor's) of the last cycle, or of most of the last ones where they swing. One usually is after some dose, so a real film may be impure. Growth doesn't count as self-limited where a longer dose of the precursor, or of a co-reactant with Al or Zn, was found to raise the deposit steeply, to several layers. All four functionals put every checked deposition from a halide, a carbonyl or RuO4 too far uphill, by about half of its enthalpy's mean size, so a lack of growth, or etching, may be false even where they agree. This model missed our pass mark against published processes (70% of each outcome right, and temperatures within 50 K, better than guessing their median and 75% in order). So did an earlier version, whose cases guided its changes. It ran at its own doses, on flat faces, and is fitted to no case, but wasn't built blind to any. Growth counted, self-limited or not, at any temperature that the paper tried, unless one foreign solid stayed favoured. The figures are rev-vdW-DF2's. Its new cases are too few for a pass. Of 6 processes that grew the metal, it grew it in 3, but all of those are just old cases with one more dose. In 6 that grew an oxide or a nitride, it grew no metal, but nothing else either. For 7 precursors, its temperatures of decomposition were a mean 219 K from the published ones (42% of the absolute temperature; +162 K with its sign), or 120 K (23%; +40 K) if their carbon can become graphite, against 85 K for guessing their median. Many of the published ones are only upper bounds, and one is disputed. On the old cases, which are no test of the changes, it grew the metal in 19 of the 24 that did (RPBE in 4, and rev-vdW-DF2 in 2 if every adsorbate crowds every other), and wrongly in 3 of the 11 that didn't. It was off by 78 K (16%; +58 K) in 18 lowest reported temperatures of growth, against 47 K for guessing, and by 267 K (50%; +255 K) in 8 of decomposition, or 126 K (24%; +37 K) with graphite, against 86 K. Temperatures outside 50 to 650 °C count as those ends, and without graphite 9 of the 15 precursors didn't decompose below 650 °C. Most of the processes that grew the metal burn the ligands of Ru, Rh or Ir, and none confirms the model's growth from a chloride, or of a silicide or an aluminide. The model also missed our pass mark on published processes for Co, Cu, Ni, Pt, W and four nitrides, with no silicide or aluminide among them. They were listed beforehand, but the model was then changed after runs on closely related cycles, and a few weren't calculated. In rev-vdW-DF2 it grew the metal in 13 of 15 that did (7 if every adsorbate crowds every other, and 4 in RPBE), though two of those were only a Cu precursor's own decomposition. The count stayed at 13 until more of nitrogen's steps were added, which made it 14, but that came after these results had been seen, so the gain is no test. It grew the metal in just 2 of 12 more that had been set aside as poorer tests. It grew a conducting nitride in 2 of 10 that did, and only from 450 °C. Of 28 that gave an oxide, another nitride or nothing, it wrongly grew the conductor in 11 (4 with that crowding), and nothing in 14. With O₂ or O₃ as the only co-reactant, all 12 processes of Co, Cu, Ni and W really gave oxides, but it gave the metal in 7. It was off by a mean 122 K (23% of the absolute temperature; +89 K with its sign) in 11 lowest reported temperatures of growth, most of all on the nitrides, against 79 K for guessing their median. In 11 temperatures of decomposition, many only bounds and none on Cu or Ni, it was off by 264 K (51%; +264 K), or 135 K (26%; +84 K) with graphite, against 66 K. Those figures count as 650 °C the 2 that didn't grow below that, and the 7 that didn't decompose (1 with graphite)."], "members": [{"member": "Ir(100)", "note": "With shared crowding, 250 K. The precursor's own deposition leaves 250 K of rev-vdW-DF2's window if its carbon can also become graphite with no barrier. At 200 °C rev-vdW-DF2 favours solid C after Ir(EtCp)(chd), by 0.35 eV an atom; and IrO2 after O2, by 0.51 eV an atom. The model keeps such atoms on top, for another dose to remove, so a real film may be less pure, or that solid. The precursor's carbon has no sink in the model's main runs, so any that stays shuts the face, and limits the growth by assumption. A lack of deposition by the precursor alone, or a window's upper end, is therefore no sign that it's stable. In the other limit, if its carbon can also become graphite with no barrier, which may be too easy, the precursor alone first goes on depositing at 300 °C in rev-vdW-DF2. Only bare C atoms and chains become graphite, so any other fragments can jam the face, and delay that by over 100 K. IrO2 or IrO3 leaves as fast as its vapour pressure in the model allows at 325 to 650 °C in rev-vdW-DF2; 500 to 650 °C in r²SCAN+rVV10; 350 to 650 °C in optB88-vdW. That rate is an upper bound, and the pressure can be several powers of ten off, so any etching, onset or end of growth there is unsure. At 200 °C in r²SCAN+rVV10 the cycles don't settle, but swing, and their mean is given. Such swings need the model's uniform layer, and may not be real. Up to 400 °C the film is etched as IrO3 in only some functionals (375 to 400 °C in rev-vdW-DF2; 400 °C in optB88-vdW; 50 to 400 °C in RPBE), so that may be their error. At 50 °C that gas's vapour pressure is about 1e-21 Pa in rev-vdW-DF2, 1e-30 Pa in r²SCAN+rVV10, 1e-22 Pa in optB88-vdW and 1e2 Pa in RPBE.", "rev-vdW-DF2": 325.0, "r²SCAN+rVV10": 250.0, "optB88-vdW": 350.0, "RPBE": 0.0}, {"member": "Ir(111)", "note": "With shared crowding, 0 K. The precursor's own deposition leaves 75 K of rev-vdW-DF2's window if its carbon can also become graphite with no barrier. At 325 °C rev-vdW-DF2 favours solid C after Ir(EtCp)(chd), by 0.67 eV an atom; and IrO2 after O2, by 0.40 eV an atom. The model keeps such atoms on top, for another dose to remove, so a real film may be less pure, or that solid. The precursor's carbon has no sink in the model's main runs, so any that stays shuts the face, and limits the growth by assumption. A lack of deposition by the precursor alone, or a window's upper end, is therefore no sign that it's stable. In the other limit, if its carbon can also become graphite with no barrier, which may be too easy, the precursor alone first goes on depositing at 350 °C in rev-vdW-DF2. Only bare C atoms and chains become graphite, so any other fragments can jam the face, and delay that by over 100 K. IrO2 or IrO3 leaves as fast as its vapour pressure in the model allows at 325 to 650 °C in rev-vdW-DF2; 500 to 650 °C in r²SCAN+rVV10; 325 to 650 °C in optB88-vdW. That rate is an upper bound, and the pressure can be several powers of ten off, so any etching, onset or end of growth there is unsure. Up to 400 °C the film is etched as IrO3 in only some functionals (375 to 400 °C in rev-vdW-DF2; 400 °C in optB88-vdW; 50 to 400 °C in RPBE), so that may be their error. At 50 °C that gas's vapour pressure is about 1e-21 Pa in rev-vdW-DF2, 1e-30 Pa in r²SCAN+rVV10, 1e-22 Pa in optB88-vdW and 1e2 Pa in RPBE.", "rev-vdW-DF2": 100.0, "r²SCAN+rVV10": 200.0, "optB88-vdW": 100.0, "RPBE": 0.0}, {"member": "Ir(211)", "note": "With shared crowding, 150 K. The precursor's own deposition leaves 200 K of rev-vdW-DF2's window if its carbon can also become graphite with no barrier. At 275 °C rev-vdW-DF2 favours solid C after Ir(EtCp)(chd), by 0.83 eV an atom; and IrO2 after O2, by 0.44 eV an atom. The model keeps such atoms on top, for another dose to remove, so a real film may be less pure, or that solid. At 575 °C in r²SCAN+rVV10; 150 °C in optB88-vdW the deposit rises in step with the precursor's dose, though the precursor alone deposits almost nothing. That run has only the shared steps, and may crowd the precursor's own O, N or Si differently, so either result may be false. In the model all sites are alike, and each fragment and top has the best place that was found, so on this face every site can act as the step's edge, and the terraces have no paths of their own. As the precursor lands, a ligand already lets go of much of its hold on the metal, so its binding includes that, and its first barriers aren't those of the whole molecule. Whether a search finds such a form is partly chance, and can make similar precursors' binding differ by over 2 eV. The precursor's carbon has no sink in the model's main runs, so any that stays shuts the face, and limits the growth by assumption. A lack of deposition by the precursor alone, or a window's upper end, is therefore no sign that it's stable. In the other limit, if its carbon can also become graphite with no barrier, which may be too easy, the precursor alone first goes on depositing at 50 °C in rev-vdW-DF2. Only bare C atoms and chains become graphite, so any other fragments can jam the face, and delay that by over 100 K. IrO2 or IrO3 leaves as fast as its vapour pressure in the model allows at 325 to 650 °C in rev-vdW-DF2; 500 to 650 °C in r²SCAN+rVV10; 325 to 650 °C in optB88-vdW. That rate is an upper bound, and the pressure can be several powers of ten off, so any etching, onset or end of growth there is unsure. Growth counts as self-limited at 75 and 175 to 375 °C in rev-vdW-DF2; 175 to 400 °C in optB88-vdW, though it's unlimited at a lower temperature. Only thresholds tell the two apart, so it may still rise in step with the dose. Up to 400 °C the film is etched as IrO3 in only some functionals (400 °C in rev-vdW-DF2; 225 to 400 °C in RPBE), so that may be their error. At 225 °C that gas's vapour pressure is about 1e-9 Pa in rev-vdW-DF2, 1e-16 Pa in r²SCAN+rVV10, 1e-10 Pa in optB88-vdW and 1e5 Pa in RPBE.", "rev-vdW-DF2": 225.0, "r²SCAN+rVV10": 100.0, "optB88-vdW": 225.0, "RPBE": 75.0}], "agreement": {"margin": 25.0, "all methods but RPBE": {"on_each_member's_sign": {"agree": 3, "disagree": 0}, "on_each_pair's_order": {"agree": 2, "disagree": 1}}, "all methods": {"on_each_member's_sign": {"agree": 1, "disagree": 0, "too_close_to_tell": 2}, "on_each_pair's_order": {"agree": 0, "disagree": 2, "too_close_to_tell": 1}}, "r²SCAN+rVV10 against rev-vdW-DF2": {"on_each_member's_sign": {"agree": 3, "disagree": 0}, "on_each_pair's_order": {"agree": 2, "disagree": 1}, "mean_difference": -33.3, "mean_absolute_difference_as_percent_of_the_mean_size": 46.2, "mean_absolute_difference_in_changes_between_members_as_percent_of_their_mean_size": 100.0}, "optB88-vdW against rev-vdW-DF2": {"on_each_member's_sign": {"agree": 3, "disagree": 0}, "on_each_pair's_order": {"agree": 3, "disagree": 0}, "mean_difference": 8.33, "mean_absolute_difference_as_percent_of_the_mean_size": 3.8, "mean_absolute_difference_in_changes_between_members_as_percent_of_their_mean_size": 11.1}, "RPBE against rev-vdW-DF2": {"on_each_member's_sign": {"agree": 1, "disagree": 0, "too_close_to_tell": 2}, "on_each_pair's_order": {"agree": 1, "disagree": 1, "too_close_to_tell": 1}, "mean_difference": -192.0, "mean_absolute_difference_as_percent_of_the_mean_size": 88.5, "mean_absolute_difference_in_changes_between_members_as_percent_of_their_mean_size": 100.0}}}]}